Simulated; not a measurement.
{"property": "segregation of a dopant, solute or vacancy to a planar fault", "host": "InAs", "host_structure": "zinc-blende", "fault": "antiphase boundary on (1 1 0)", "guest": "Be on a site of In, at a charge of −1", "series": ["Guests on sites of In at the antiphase boundary on (1 1 0) in zinc-blende InAs"], "definition": "A segregation energy is that of the cell with the guest at a site, less that with it at the reference, 7.5 Å from the fault's middle. A negative one means that the fault binds the guest. The two elements change places across the boundary, so that as built like atoms bond, as many of each. As the clean fault relaxed, its two sides moved 0.6 Å sideways from the ideal structure's. The cell has a uniform background of opposite charge, and no free carriers. The record is for this charge alone, which needn't be the stable one.", "method": "r²SCAN, with plane waves and PAW, in a fixed periodic cell of 128 sites, in which the faults lie 17 Å apart and the guest 10.6 Å from its images. The learned potential PET-MAD, which knows no charge, relaxed 16 starts, with the guest or its neighbours pushed off each site. r²SCAN relaxed every atom, from each ideal site, shaken and without symmetry. The plane waves faded out smoothly about a cutoff of 390 eV, with Gaussian smearing of 0.01 eV, and energies are taken to zero width. The k-mesh was 2×2×1, shifted off Γ. The DFT code's search for lower electronic states ran on each final structure, and included magnetic ones. HSE06 and PBEsol repeated the main sites as single points on r²SCAN's structures, at 300 and 300 eV. The structures were scaled by 0.996 for PBEsol, which brings the pure host to that functional's own volume. There is no spin–orbit coupling, and no vibration or temperature. Neighbours are listed out to 3.23 Å, or to 1.22 times the nearest one's distance if that is more.", "known_errors": "No segregation energy has been checked against a measurement. Wider or longer cells moved ten guests' energies by 0.003 eV (3%) on average, and at most by 0.019. A search with about three times the starts, and harder shakes, changed one of 32 cases drawn at random by over 0.01 eV: an interstitial H, by 0.08. None of those guests had a lone pair.", "doubts": ["Some of these results are doubtful; see the notes after them."], "segregation_energy_on_the_site_nearest_the_fault's_middle_eV": {"r2SCAN": 0.111, "HSE06": 0.111, "PBEsol": 0.099}, "agreement": "The methods agree on the sign. They span 0.012, or 11% of their mean size.", "lowest_site_near_the_fault": {"height_ang": -3.22, "segregation_energy_eV": {"r2SCAN": 0.041, "HSE06": 0.042, "PBEsol": 0.038}}, "sites": [{"height_ang": -1.04, "segregation_energy_eV": {"r2SCAN": 0.111, "HSE06": 0.111, "PBEsol": 0.099}, "r2SCAN": {"without_the_guest": {"neighbours_ang": "1 As at 2.645, 2 As at 2.674, 1 In at 2.766", "bader_charge_e": 0.59}, "neighbours_ang": "1 As at 2.294, 2 As at 2.321, 1 In at 2.506", "move_off_the_site_ang": 0.19, "bader_charge_e": 1.5, "gap_on_a_mesh_that_misses_the_band_edges_eV": 1.03}}, {"height_ang": -3.22, "segregation_energy_eV": {"r2SCAN": 0.041, "HSE06": 0.042, "PBEsol": 0.038}, "r2SCAN": {"without_the_guest": {"neighbours_ang": "2 As at 2.641, 1 As at 2.658, 1 As at 2.696", "bader_charge_e": 0.84}, "neighbours_ang": "2 As at 2.323, 1 As at 2.346, 1 As at 2.409", "move_off_the_site_ang": 0.02, "bader_charge_e": 1.57, "gap_on_a_mesh_that_misses_the_band_edges_eV": 1.1}}, {"height_ang": -5.46, "segregation_energy_eV": {"r2SCAN": -0.05}, "r2SCAN": {"without_the_guest": {"neighbours_ang": "2 As at 2.638, 2 As at 2.645", "bader_charge_e": 0.84}, "neighbours_ang": "1 As at 2.312, 1 As at 2.325, 2 As at 2.340", "move_off_the_site_ang": 0.02, "bader_charge_e": 1.57, "gap_on_a_mesh_that_misses_the_band_edges_eV": 1.17}}, {"height_ang": -7.54, "role": "the reference", "stands_at_eV": 0.0, "r2SCAN": {"without_the_guest": {"neighbours_ang": "3 As at 2.647, 1 As at 2.651", "bader_charge_e": 0.84}, "neighbours_ang": "1 As at 2.333, 3 As at 2.339", "move_off_the_site_ang": 0.02, "bader_charge_e": 1.57, "gap_on_a_mesh_that_misses_the_band_edges_eV": 1.23}}], "clean_fault_r2SCAN": {"energy_mJ_per_m2": 436, "expansion_along_the_normal_ang": 0.04, "volume_for_each_site_ang3": 28.57}, "perfect_crystal_r2SCAN": {"space_group": "F-43m (216)", "unstrained_cell_to_which_the_indices_refer": {"a_ang": 6.109, "b_ang": 6.109, "c_ang": 6.109, "alpha": 90.0, "beta": 90.0, "gamma": 90.0}, "bulk_modulus_at_fixed_shape_and_sites_GPa": 57, "unstrained_gap_eV": 0.09}, "structures_r2SCAN": {"about": "The atoms are those nearest the guest, in Å from it, with z along the fault's normal.", "cell_ang": [[8.64, -6.109, 0.0], [8.64, 6.109, 0.0], [0.0, 0.0, 34.639]], "at_a_height_of_-1.04_ang": ["Be 0.000 0.000 0.000", "As 0.000 -1.343 -1.860", "As 1.947 1.262 0.087", "As -1.946 1.262 0.087", "In 0.000 -1.683 1.857", "As 2.130 2.519 2.202", "As -2.130 2.519 2.202", "In 2.112 -2.955 -1.972", "In -2.112 -2.955 -1.972", "In 0.000 -0.033 -4.160", "In 2.137 3.004 -1.962", "In -2.137 3.004 -1.962", "In 4.247 -0.131 0.136", "In -4.247 -0.131 0.136", "As 0.000 -0.633 4.361", "As -2.085 -3.459 2.221", "As 2.085 -3.459 2.221", "In 0.000 4.135 2.200"], "at_the_reference": ["Be 0.000 0.000 0.000", "As 0.000 -1.374 -1.886", "As 0.000 -1.358 1.903", "As -1.921 1.334 -0.047", "As 1.921 1.334 -0.047", "In 0.000 -0.028 -4.154", "In -2.096 -2.974 2.034", "In 2.096 -2.974 2.034", "In -2.134 2.984 2.007", "In 2.134 2.984 2.007", "In 0.000 -0.007 4.192", "In -2.096 -2.983 -2.144", "In 2.096 -2.983 -2.144", "In 4.232 0.024 0.018", "In -2.136 2.980 -2.113", "In -4.232 0.024 0.018", "In 2.136 2.980 -2.113"]}, "notes_on_the_results": {"doubts": ["The two farthest sites differ by 0.050 eV, or 45% of the largest energy near the fault, so the reference is that uncertain."]}, "run_times": ["r²SCAN relaxation of the perfect crystal, in the DFT code (2 atoms): 10 s on 8 vCPUs (AMD EPYC).", "a search of a boundary's structures on the learned potential PET-MAD (32 atoms): 30 s on 16 vCPUs (AMD EPYC).", "r²SCAN relaxation of a fault, with single points of it and of the perfect crystal, in the DFT code (32 atoms): 606 s on 16 vCPUs (AMD EPYC 9755).", "a search of a guest's sites and forms on the learned potential PET-MAD (128 atoms): 43 s on 16 vCPUs (Intel Xeon).", "r²SCAN runs of the wide cell without a guest, in the DFT code, 2 runs (128 atoms): 44 to 507 s each on 16 vCPUs (AMD EPYC 9755, Intel Xeon).", "r²SCAN relaxation and single point of a guest at one site, in the DFT code, 4 runs (128 atoms): 313 to 1,095 s each on 16 vCPUs (AMD EPYC, Intel Xeon).", "HSE06 single points on r²SCAN's structures, in the DFT code (128 atoms): 1,297 s on 32 vCPUs (Intel Xeon).", "PBEsol search for the perfect crystal's volume, in the DFT code (2 atoms): 4 s on 8 vCPUs (AMD EPYC).", "PBEsol single points on r²SCAN's structures, in the DFT code, 3 runs (128 atoms): 274 to 444 s each on 16 vCPUs (AMD EPYC 9755)."]}